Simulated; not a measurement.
{"reaction": "TaI5 + SiH(CH3)3 → TaHI4 + SiI(CH3)3", "what": "Exchange of ligands in the gas: I on Ta changes places with H on the Si of SiH(CH3)3.", "about": "One reaction of two uncharged molecules in the gas. The first is a precursor for atomic layer or chemical vapour deposition, a fragment of one or the product of its earlier exchanges, and the other a co-reactant, etchant, by-product or radical that it may meet. Such reactions run where doses overlap, and are only analogues of those on a surface. The reaction was listed by rule, so the same pair may react faster in another way, and its molecules may never have been made. Each is taken as a monomer, though some, such as BH3 and many of Al's, dimerise. Formulas show which atoms are joined, and no multiple bonds.", "method": {"program": "PySCF 2.15.1, in Gaussian basis sets with density fitting. Elements beyond Kr have scalar-relativistic core potentials, and lighter ones no relativity.", "search": "The learned potential OrbMol-v2 searched each molecule's shapes, conformers and spins. It sought the path from random guesses with the bonds half made, and by drawing the free molecules together, and followed each saddle down on both sides. Isomers of one complex are taken to interconvert freely.", "structures": "The lowest few forms of each molecule and the lowest path's saddles were relaxed in ωB97X-D3(BJ), in def2-TZVP with def2-SVP on C and H. So were that path's intermediates, and the reactants' complex and the deepest one where the potential binds them by over 34 kJ/mol, in one whole spin. That functional also gave the harmonic vibrations (by finite differences), the dipoles, the Mayer bond orders and the Hirshfeld charges, whose free atoms are spherical, spin-restricted Hartree–Fock ones.", "energies": "Single points on those structures in def2-TZVPD, with no counterpoise correction. ωB97M-V is the main method, and each molecule has the spin that is lowest in it. Open shells are unrestricted, and so is a singlet saddle, pair's complex or molecule with a partly filled d shell, where ωB97X-D3(BJ) finds that lower. Those states were tested for stability only in that functional, from which the others start. The d⁰ molecules of Cr, Ru and Os were tested too, unless a doubt says otherwise, but are taken as open shells only where all four functionals prefer that by 8 kJ/mol or more, since exact exchange favours it. Other singlet molecules are restricted and untested. r²SCAN has no exact exchange, and usually puts barriers too low. Spin–orbit coupling is left out, but for the levels of free O, OH and halogen atoms, which are from separate first-order PBE0 runs in our DFT code.", "CCSD(T)": "On restricted Hartree–Fock orbitals with a frozen core, in def2-TZVPP, plus MP2's change on going to def2-QZVPP. It isn't extrapolated to a complete basis. Transition metals' outer s and p shells, and the d shells of Ga to Br and In to I, are correlated in these valence bases with no counterpoise correction, which overbinds their saddles and complexes (by up to 26 kJ/mol, or 39%, in a few tests in MP2).", "thermal_terms": "Ideal gases at 1 bar, of rigid rotors with unscaled harmonic vibrations, each in one conformer. The entropy of modes under about 100 cm⁻¹ is damped by Grimme's formula. All the methods share these terms.", "rates": "Transition-state theory from the free reactants over each saddle, with Eckart's tunnelling. That is in series with their meeting, as hard spheres 5 Å across, and with the products' parting, by detailed balance with such a meeting (or for a single product, with its falling apart at kT/h). They're forward rates, in the limit of high pressure, with any complex in a steady state. An error of 10 kJ/mol changes one eightfold at 300 °C. The shared entropies' error can be tenfold too, and isn't in the spread."}, "known_errors": ["Against measurements on small molecules, ωB97M-V missed three of our five marks. Its reaction enthalpies are off by 7 kJ/mol on average (8%) in 27 cases with no transition metal, which passed, and by 20 (24%) in 14 with one, which missed. Its 16 rates of abstraction are off threefold on average, which passed. Its 12 other rates are off twentyfold, and their changes between like cases by 106%, which missed. The worst are its only two of transition metals: Ti(NMe2)4 with NH3 is ten million times too slow, for no known reason, and Fe(CO)4 with H2, which changes spin, 20,000 times too fast. Its 20 activation energies are off by 7 kJ/mol (42%), which missed. In that order CCSD(T), which lacks that Ti case, is off by 6%, 16%, elevenfold, eightfold and 21%. Four more cases have no calculated rate. Nearly all the rates are of silanes and germanes, and none is of Mo, W, Ru, Rh or Ir, nor of an exchange between centres, a silylation, an addition to an oxo or a transfer of O.", "In 47 random cases with a rate, most of them small, a separate search from other random starts gave one over ten times higher in 1 (2%), by 300,000 times, and over ten times lower in 2.", "DFT refines only the potential's lowest saddle for a stage, unless that fails. "], "molecules": {"TaI5": {"spin": "singlet", "reacting_bonds": ["Ta–I 2.61 Å, order 1.26"], "charges_e": ["Ta +0.34"], "dipole_D": 0.01, "symmetry_number": 6}, "SiH(CH3)3": {"spin": "singlet", "reacting_bonds": ["Si–H 1.49 Å, order 0.94"], "charges_e": ["Si +0.36"], "dipole_D": 0.64, "symmetry_number": 3}, "TaHI4": {"spin": "singlet", "reacting_bonds": ["Ta–H 1.72 Å, order 0.93"], "charges_e": ["Ta +0.34"], "dipole_D": 0.78, "symmetry_number": 2}, "SiI(CH3)3": {"spin": "singlet", "reacting_bonds": ["Si–I 2.45 Å, order 1.06"], "charges_e": ["Si +0.35"], "dipole_D": 2.63, "symmetry_number": 3}}, "reaction_enthalpy_at_298_K_kJ_mol": {"ωB97M-V": -12.2, "PW6B95-D3(BJ)": 7.3, "PBE0-D3(BJ)": -3.5, "r²SCAN-D4": -3.6, "CCSD(T)": 1.9, "range": "19.5 kJ/mol, of values near zero", "signs": "differ"}, "of_which_zero_point_kJ_mol": 0.6, "reaction_entropy_at_298_K_J_mol_K": 13.9, "ωB97M-V_reaction_free_energy_at_1_bar_kJ_mol": {"100 °C": -17.7, "200 °C": -19.6, "300 °C": -21.6, "400 °C": -23.6}, "paths": [{"whole_spin": "singlet", "tries": 128, "path": "The lowest found. A lower one may exist.", "stages": [{"imaginary_mode_cm-1": "143i", "enthalpy_over_the_free_reactants_at_298_K_kJ_mol": {"ωB97M-V": 34.2, "PW6B95-D3(BJ)": 31.9, "PBE0-D3(BJ)": 30.2, "r²SCAN-D4": 49.8, "range": "19.6 kJ/mol, 54% of their mean size", "signs": "agree"}, "of_which_zero_point_kJ_mol": 2.7, "entropy_at_298_K_J_mol_K": -178.6, "parting": ["Ta–I 2.85 Å, order 0.68", "Si–H 1.90 Å, order 0.22"], "forming": ["Ta–H 1.78 Å, order 0.64", "Si–I 2.71 Å, order 0.64"], "other_bonds_between_the_two": ["Ta–Si 3.47 Å, order 0.14"], "charge_on_the_first_reactants_atoms_e": -0.06, "structure_Å": "Ta 0.00 0.00 0.00; I 0.99 2.38 -0.46; I 0.17 -0.27 -2.83; I -0.25 -0.25 2.58; I -2.57 0.55 -0.30; I 2.24 -1.45 0.04; C -2.30 -2.62 -2.70; H -2.78 -3.61 -2.65; H -2.31 -2.26 -3.74; H -2.91 -1.92 -2.10; Si -0.58 -2.75 -2.03; H -0.67 -1.54 -0.58; C -0.60 -3.88 -0.53; H -1.40 -3.60 0.16; H -0.78 -4.90 -0.90; H 0.36 -3.87 0.01; C 0.67 -3.51 -3.20; H 0.52 -4.60 -3.22; H 1.69 -3.31 -2.84; H 0.58 -3.11 -4.21"}], "lowest_complexes_found": [{"what": "the reactants' complex", "enthalpy_over_the_free_reactants_at_298_K_kJ_mol": {"ωB97M-V": -53.2, "PW6B95-D3(BJ)": -59.4, "PBE0-D3(BJ)": -57.2, "r²SCAN-D4": -43.4, "range": "16.0 kJ/mol, 30% of their mean size", "signs": "agree"}, "entropy_at_298_K_J_mol_K": -161.1, "parting": ["Ta–I 2.67 Å, order 1.19", "Si–H 1.52 Å, order 0.58"], "forming": ["Ta–H 1.97 Å, order 0.26", "Si–I 3.85 Å, order 0.00"], "charge_on_the_first_reactants_atoms_e": -0.1}]}], "rates": {"°C": [100, 200, 300, 400], "log10_rate_constant_cm3_per_molecule_and_s": {"ωB97M-V": [-20.6, -19.5, -18.8, -18.2], "PW6B95-D3(BJ)": [-20.3, -19.3, -18.6, -18.0], "PBE0-D3(BJ)": [-20.1, -19.1, -18.4, -17.9], "r²SCAN-D4": [-22.8, -21.2, -20.2, -19.4], "range": [2.7, 2.1, 1.8, 1.5]}, "ωB97M-V_log10_chance_per_collision": [-11.1, -10.0, -9.3, -8.8], "ωB97M-V_limited_at_300_°C_by": "a saddle", "ωB97M-V_tunnelling_factor_at_the_highest_saddle": [1.0, 1.0, 1.0, 1.0]}, "run_times": ["search over shapes, conformers and spins, with the learned potential OrbMol-v2, 4 runs (6 to 14 atoms): 17 to 27 s each on 4 vCPUs (AMD EPYC, Intel Xeon).", "ωB97X-D3(BJ) relaxations and vibrations, and single points in four functionals, in PySCF, 3 runs (6 to 14 atoms): 281 to 1,069 s each on 8 vCPUs (AMD EPYC).", "ωB97X-D3(BJ) relaxations and vibrations, and single points in four functionals, in PySCF (14 atoms): 213 s on 4 vCPUs (AMD EPYC).", "search for a reaction's path, with the learned potential OrbMol-v2, 2 runs (20 atoms): 347 to 573 s each on 16 vCPUs (AMD EPYC, Intel Xeon).", "ωB97X-D3(BJ) saddle search and vibrations, and single points in four functionals, in PySCF (20 atoms): 4,507 s on 16 vCPUs (Intel Xeon).", "ωB97X-D3(BJ) relaxation of a complex, its vibrations, and single points in four functionals, in PySCF (20 atoms): 4,828 s on 16 vCPUs (Intel Xeon).", "CCSD(T) in a triple-zeta basis, and MP2 in that and a quadruple-zeta one, in PySCF (6 atoms): 3,998 s on 32 vCPUs (AMD EPYC).", "CCSD(T) in a triple-zeta basis, and MP2 in that and a quadruple-zeta one, in PySCF (14 atoms): 525 s on 8 vCPUs (Intel Xeon).", "CCSD(T) in a triple-zeta basis, and MP2 in that and a quadruple-zeta one, in PySCF, 2 runs (6 to 14 atoms): 568 to 2,129 s each on 16 vCPUs (AMD EPYC, Intel Xeon)."]}